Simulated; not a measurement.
{"formula": "Ca3W2N6", "space_group": "I4/mmm", "property": "phonon spectrum", "method": {"name": "harmonic phonons by finite displacements in r²SCAN", "program": "Our DFT code for the forces and phonopy 4.13 for the interpolation, with our own scripts for the force constants and sums", "known_error": "In our tests of r²SCAN, 11 of 136 crystals with a measured structure had an imaginary mode, and in 7 crystals whose lowest mode was at 20i to 73i cm⁻¹, VASP's lay within 9 cm⁻¹ of it."}, "notes": ["The force constants are from frozen waves at 4 distinct wavevectors, on a superlattice that is at least 7 Å across.", "The electrons are smeared by 0.15 eV, which weakens any anomaly that comes from the Fermi surface.", "The zone's boundary is listed only where a wave doubles the cell.", "In a metal an imaginary mode can depend on the functional: in our test on a compound without moments, one of about 70i cm⁻¹ in r²SCAN was a real 75 in PBEsol.", "The k-points can move a metal's low modes far: in our tests a denser mesh raised one by half in one metal, and made a large imaginary one real in another.", "The dispersion's lines are in the reciprocal axes of the conventional cell, and run from Γ up to the wave that doubles the primitive cell. A point with * is interpolated, which is least sure for the lowest branches, and can make a real mode imaginary. On a superlattice under 10 Å across, a low mode with * can be off by half or more, as one was in our test of HfVGe.", "A negative frequency is an imaginary one.", "Wavevectors q are in the reciprocal axes of the conventional cell.", "The values leave out spin–orbit coupling."], "caution": "Some of these results are doubtful; see the notes after them.", "values": {"has_imaginary_modes": true, "most_imaginary_frequency_cm-1": -135, "most_imaginary_at": "q = (1/2, 1/2, 0)", "highest_frequency_cm-1": 992, "optical_frequencies_at_gamma_cm-1": [70, 70, 121, 121, 129, 172, 172, 174, 174, 190, 202, 202, 209, 240, 251, 251, 287, 300, 300, 334, 334, 351, 436, 502, 673, 673, 679, 679, 868, 941], "frequencies_at_zone_boundary_cm-1": {"q = (1/2, 1/2, 0)": [-135, -131, 85, 108, 118, 120, 149, 151, 151, 160, 165, 172, 172, 176, 188, 211, 222, 224, 230, 280, 286, 331, 345, 383, 404, 416, 426, 579, 595, 822, 824, 990, 992], "q = (0, 0, 1)": [41, 41, 50, 50, 84, 93, 126, 126, 166, 166, 178, 178, 196, 200, 200, 217, 239, 252, 252, 282, 300, 300, 334, 334, 354, 459, 496, 673, 673, 679, 679, 878, 941], "q = (1/2, 0, 1/2)": [83, 85, 89, 101, 132, 149, 162, 162, 175, 190, 194, 199, 235, 244, 248, 273, 299, 320, 320, 385, 404, 425, 440, 440, 444, 469, 491, 610, 622, 807, 812, 934, 939]}, "dispersion_cm-1": {"(ζ, 0, 0)": {"ζ = 0": [0, 0, 0, 70, 70, 121, 121, 129, 172, 172, 174, 174, 190, 202, 202, 209, 240, 251, 251, 287, 300, 300, 334, 334, 351, 436, 502, 673, 673, 679, 679, 868, 941], "ζ = 1/2*": [83, 85, 88, 103, 132, 148, 162, 162, 175, 190, 195, 199, 235, 237, 254, 272, 300, 320, 320, 383, 407, 423, 440, 440, 444, 469, 491, 610, 622, 807, 812, 934, 939], "ζ = 1": [41, 41, 50, 50, 84, 93, 126, 126, 166, 166, 178, 178, 196, 200, 200, 217, 239, 252, 252, 282, 300, 300, 334, 334, 354, 459, 496, 673, 673, 679, 679, 878, 941]}, "(ζ, ζ, 0)": {"ζ = 0": [0, 0, 0, 70, 70, 121, 121, 129, 172, 172, 174, 174, 190, 202, 202, 209, 240, 251, 251, 287, 300, 300, 334, 334, 351, 436, 502, 673, 673, 679, 679, 868, 941], "ζ = 1/4*": [54, 93, 103, 113, 125, 151, 162, 175, 183, 190, 192, 195, 217, 228, 242, 245, 266, 275, 293, 307, 324, 391, 391, 411, 459, 493, 506, 542, 546, 800, 817, 913, 938], "ζ = 1/2": [-135, -131, 85, 108, 118, 120, 149, 151, 151, 160, 165, 172, 172, 176, 188, 211, 222, 224, 230, 280, 286, 331, 345, 383, 404, 416, 426, 579, 595, 822, 824, 990, 992]}, "(0, 0, ζ)": {"ζ = 0": [0, 0, 0, 70, 70, 121, 121, 129, 172, 172, 174, 174, 190, 202, 202, 209, 240, 251, 251, 287, 300, 300, 334, 334, 351, 436, 502, 673, 673, 679, 679, 868, 941], "ζ = 1/2*": [23, 23, 47, 63, 63, 118, 124, 124, 168, 168, 177, 177, 193, 201, 201, 213, 240, 251, 251, 285, 300, 300, 334, 334, 353, 447, 500, 673, 673, 679, 679, 873, 941], "ζ = 1": [41, 41, 50, 50, 84, 93, 126, 126, 166, 166, 178, 178, 196, 200, 200, 217, 239, 252, 252, 282, 300, 300, 334, 334, 354, 459, 496, 673, 673, 679, 679, 878, 941]}}, "density_of_states": {"bin_width_cm-1": 50, "percent_of_modes": [1, 8, 9, 18, 12, 7, 9, 6, 8, 3, 2, 2, 2, 1, 1, 1, 4, 1, 3, 2], "percent_imaginary": 0.2}, "mean_frequency_cm-1": null, "zero_point_energy_meV_per_atom": null, "vibrational_entropy_J_per_K_mol_atoms": null, "isochoric_heat_capacity_J_per_K_mol_atoms": null}, "structure": {"cell": {"a": 3.884, "c": 19.691}, "sites": [["Ca", "2a", 0, 0, 0], ["Ca", "4e", 0, 0, 0.1824], ["W", "4e", 0, 0, 0.3959], ["N", "4e", 0, 0, 0.3042], ["N", "8g", 0, 0.5, 0.0835]], "relaxed_in": "r²SCAN", "starting_structure": "a guess, made by putting other elements into another crystal's structure, and relaxing or resizing it with learned potentials"}, "ground_state": {"method": "r²SCAN", "program": "our DFT code", "energy_above_hull_meV_per_atom": 0, "magnetic_order": "none"}, "notes_on_the_results": {"notes": ["The imaginary modes weren't calculated again with more k-points, although too few can make one where the bands are steep.", "There are imaginary modes at 1 of the 4 wavevectors that were calculated. The lowest calculated mode is 135i cm⁻¹ at q = (1/2, 1/2, 0). It has 100% of its kinetic energy on N, and moves the atoms mostly perpendicular to c. N moves furthest. So the crystal, as calculated, would distort at 0 K, unless zero-point motion prevents it. Heat can make such a structure stable, which harmonic phonons can't show.", "The sums over the modes don't count as values, since they need every mode to be real. With every imaginary mode, which is 0.2% of all, taken as a real one of the same size, the sums over the zone give a mean frequency of 342 cm⁻¹, a zero-point energy of 63.7 meV per atom, and at 298 K an entropy of 21.5 and a heat capacity of 19.5 J/(K·mol of atoms). The lowest gap in the spectrum runs from 830 to 868 cm⁻¹.", "The remaining notes are on the crystal's structure and ground state.", "The crystal's relaxation began in space group C2 with 11 atoms in the primitive cell, and ended within 0.03 Å of the higher symmetry of space group I4/mmm."]}, "run_times": {"this_property": ["Our DFT code, r²SCAN single point (11 atoms, 512 k-points): 12 s on 4 vCPUs (AMD EPYC).", "Our DFT code, r²SCAN single point, 33 runs: from 15 s (11 atoms, 512 k-points) to 52 s (22 atoms, 256 k-points) on 16 vCPUs (AMD EPYC), summing to 18 min.", "phonopy, phonon spectrum and thermal properties from given force constants (11 atoms): 3 s on 4 vCPUs (AMD EPYC).", "phonopy, phonon density of states from given force constants (11 atoms): 2 s on 4 vCPUs (AMD EPYC).", "phonopy, phonon dispersion from given force constants (11 atoms): 2 s on 4 vCPUs (AMD EPYC).", "Together these used 4.8 vCPU-hours."]}}